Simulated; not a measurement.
{"material": "Pnnm FeAs₂(010) on R-3c TeO₃(01-12)", "family": "junctions of semiconductors and insulators", "design": {"substrate": "TeO3", "film": "FeAs2", "fit": 1}, "method": "One abrupt interface between two stoichiometric slabs in vacuum, at 0 K, with the film strained to the substrate. Indices are on the axes of each space group's standard setting. Each crystal was relaxed beforehand in r²SCAN+rVV10 in VASP. The learned potential PET-MAD ranked its faces and endings, and with D3 chose the arrangement, and but for magnetic metals and some other magnets set the film's thinning and inner displacements and each slab's far face, which DFT holds as they are. r²SCAN+rVV10 in our DFT code (PAW, 480 eV, dipole correction) relaxed up to 6 Å on each side of the interface, and the same atoms of each slab alone, for up to three pairs of endings. The values are those of the pair with the highest work of separation less the cost of its two cuts, which is the potential's less what the bare slabs gain in DFT. Band edges are those of the unstrained bulk crystals in HSE06, plus any spin–orbit shift from r²SCAN in VASP, lined up by the atoms' potentials in each slab's middle, and followed to the interface along any field there.", "check_against_measurements": {"summary": "The valence offsets were compared with published measurements on 103 pairs, whatever face was measured, and the conduction offsets on 40, many of them derived from measured gaps. They were 0.91 and 0.93 eV off (root mean square). Half of the valence offsets were within 0.38 eV, but 19 missed by over 1 eV, and the worst by 3.9 eV. Sorted afterwards, those with a face that is said to be made neutral by a partly filled plane, or with a warning of a field, did no better than predicting no change, and those with a gap of over 6 eV were about 1.2 eV off. The work and the dipole are unchecked. About a fifth of the library was added after this comparison: most of its magnets, ordered alloys and semimetals, every crystal of over 24 atoms, and those with Pr, Nd or a noble gas.", "properties": {"valence offset": {"bar": "missed, with a mean error in a change of 0.92 eV, against a bar of 0.35 and 1.76 for predicting no change", "least_change_taken_as_resolved": "0.95 eV"}, "conduction offset": {"bar": "missed, with a mean error in a change of 0.70 eV, against a bar of 0.35 and 1.42 for predicting no change", "least_change_taken_as_resolved": "0.95 eV"}}}, "warnings": ["Nothing tests whether the two crystals would react, or whether this interface could be grown. Other faces, endings or oxygen contents can give very different values."], "caution": "Some of these results are doubtful; see the notes after them.", "substrate": {"formula": "TeO3", "space_group": "R-3c", "lattice_lengths_A": [4.883, 4.883, 13.041], "face": "(01-12)", "cells_in_the_ending": 1, "outer_planes_before_relaxing": "O, O₂ at 1.3 Å, Te₂ at 1.8 Å, O₂ at 2.3 Å", "hse06_gap_eV": 3.15, "r2scan_rvv10_gap_without_spin_orbit_coupling_eV": 2.13, "spin_orbit_coupling_included": true, "bare_ionisation_energy_eV": 11.16, "bare_electron_affinity_eV": 8.01}, "film": {"formula": "FeAs2", "space_group": "Pnnm", "lattice_lengths_A": [5.241, 5.952, 2.864], "face": "(010)", "cells_in_the_ending": 1, "outer_planes_before_relaxing": "As, Fe at 0.8 Å, As at 1.6 Å, As at 3.0 Å", "note": "The lattice lengths are the unstrained crystal's, and the bare levels the strained film's.", "hse06_gap_eV": 1.32, "r2scan_rvv10_gap_without_spin_orbit_coupling_eV": 0.52, "spin_orbit_coupling_included": true, "bare_ionisation_energy_eV": 5.94, "bare_electron_affinity_eV": 4.61}, "fit": "5 cells of FeAs₂(010) on 3 of TeO₃(01-12), with [100] along [01-1-1], in 75.9 Å² and 264 atoms; the film is strained by +2.3% and −1.1% in the plane and +0.2% along its normal", "values": {"valence_offset_eV": 2.01, "conduction_offset_eV": 0.18, "work_of_separation_J_per_m2": 2.12, "shortest_distance_across_A": 1.79, "interface_dipole_eV": -3.21, "alignment": "staggered (type II), with the lower conduction edge in TeO₃ and the higher valence edge in FeAs₂"}, "standard_errors": {}, "definitions": {"valence_offset_eV": "The film's valence edge less the substrate's.", "conduction_offset_eV": "The film's conduction edge less the substrate's.", "work_of_separation_J_per_m2": "The energy to part the interface into two relaxed slabs, with the film still strained.", "shortest_distance_across_A": "The shortest distance between an atom of the substrate and one of the film.", "interface_dipole_eV": "How far joining raises the film's levels against the substrate's, from where a common vacuum level puts them."}, "search": ["the learned potential PET-MAD, with D3's dispersion, relaxed 32 placings, and has a work of separation of 2.43 J/m² for this one", "TeO₃ ends, before relaxing and in one cell of its face, in O, O₂ at 1.3 Å, Te₂ at 1.8 Å, O₂ at 2.3 Å", "FeAs₂ ends, before relaxing and in one cell of its face, in As, Fe at 0.8 Å, As at 1.6 Å, As at 3.0 Å"], "other_endings": [], "bonding": "shortest distance across 1.79 Å (As–O, the film's atom first); contacts within 1.17 times their covalent radii and 0.7 Å of both atoms' shortest: As–O 2.6 per nm² at 1.79–1.85 Å, Fe–O 4.0 per nm² at 1.90–1.96 Å, As–Te 4.0 per nm² at 2.79–2.91 Å", "structure": {"cell_A": [[0.0, 5.181, 0.0], [-14.649, 0.0, 0.0], [0.0, 0.0, 57.6]], "symbols": "O O O Te Te O O O O O O Te Te O O O O O O Te Te O O O O O O Te Te O O O O O O Te Te O O O O O O Te Te O O O O O O Te Te O O O O O O Te Te O O O O O O Te Te O O O O O O Te Te O O O O O O Te Te O O O O O O Te Te O O O O O O Te Te O O O O O O Te Te O O O O O O Te Te O O O O O O Te Te O O O O O O Te Te O O O O O O Te Te O O O As Fe As As Fe As As Fe As As Fe As As Fe As As Fe As As Fe As As Fe As As Fe As As Fe As As Fe As As Fe As As Fe As As Fe As As Fe As As Fe As As Fe As As Fe As As Fe As As Fe As As Fe As As Fe As As Fe As As Fe As As Fe As As Fe As As Fe As As Fe As As Fe As As Fe As As Fe As As Fe As As Fe As As Fe As As Fe As As Fe As As Fe As As Fe As As Fe As As Fe As", "substrate_atoms": 144, "positions_from_the_learned_potential_A": [[-7.96, 4.13, 6.52], [-5.63, 5.04, 7.8], [-6.3, 2.42, 7.69], [-7.31, 4.05, 8.2], [-9.78, 1.45, 8.55], [-8.86, 3.06, 8.93], [-8.12, 0.57, 8.83], [-5.68, 1.29, 10.23], [-6.63, 3.9, 10.06], [-8.2, 2.1, 11.41], [-8.91, 4.71, 11.39], [-9.76, 1.15, 11.98], [-7.32, 3.75, 11.9], [-6.45, 0.19, 12.46], [-5.76, 2.78, 12.46], [-8.01, 3.6, 13.73], [-9.08, 1.01, 13.73], [-5.76, 4.43, 15.01], [-6.45, 1.84, 15.01], [-7.32, 3.46, 15.5], [-9.77, 0.87, 15.5], [-8.89, 2.49, 16.0], [-8.2, 5.08, 16.0], [-5.57, 0.72, 17.28], [-6.64, 3.31, 17.28], [-8.2, 1.55, 18.55], [-8.89, 4.14, 18.55], [-9.77, 0.58, 19.05], [-7.32, 3.17, 19.05], [-6.45, 4.79, 19.55], [-5.76, 2.2, 19.55], [-8.01, 3.02, 20.83], [-9.08, 0.43, 20.83], [-5.76, 3.85, 22.1], [-6.45, 1.26, 22.1], [-7.32, 2.88, 22.6], [-9.76, 0.29, 22.65], [-8.91, 1.94, 23.15], [-8.19, 4.51, 23.17], [-5.63, 0.17, 24.34], [-6.58, 2.73, 24.37], [-8.07, 0.84, 25.52], [-8.91, 3.39, 25.64], [-9.54, 5.06, 26.31], [-7.24, 2.48, 26.13], [-6.41, 4.18, 26.61], [-5.53, 1.56, 26.64], [-8.47, 5.0, 27.92], [-3.07, 4.13, 6.52], [-0.75, 5.04, 7.8], [-1.41, 2.42, 7.69], [-2.43, 4.05, 8.2], [-4.9, 1.45, 8.55], [-3.97, 3.06, 8.93], [-3.23, 0.57, 8.83], [-0.8, 1.29, 10.23], [-1.75, 3.9, 10.06], [-3.31, 2.1, 11.41], [-4.03, 4.71, 11.39], [-4.88, 1.15, 11.98], [-2.44, 3.75, 11.9], [-1.56, 0.19, 12.46], [-0.88, 2.78, 12.46], [-3.13, 3.6, 13.73], [-4.2, 1.01, 13.73], [-0.88, 4.43, 15.01], [-1.56, 1.84, 15.01], [-2.44, 3.46, 15.5], [-4.88, 0.87, 15.5], [-4.01, 2.49, 16.0], [-3.32, 5.08, 16.0], [-0.69, 0.72, 17.28], [-1.76, 3.31, 17.28], [-3.32, 1.55, 18.55], [-4.01, 4.14, 18.55], [-4.88, 0.58, 19.05], [-2.44, 3.17, 19.05], [-1.56, 4.79, 19.55], [-0.88, 2.2, 19.55], [-3.13, 3.02, 20.83], [-4.2, 0.43, 20.83], [-0.88, 3.85, 22.1], [-1.56, 1.26, 22.1], [-2.45, 2.89, 22.6], [-4.88, 0.29, 22.58], [-4.01, 1.93, 23.14], [-3.28, 4.54, 23.11], [-0.73, 0.2, 24.48], [-1.71, 2.76, 24.43], [-3.2, 0.76, 25.52], [-4.13, 3.44, 25.35], [-4.83, 5.07, 26.05], [-2.63, 2.54, 26.08], [-1.58, 4.18, 26.88], [-0.75, 1.61, 27.01], [-4.17, 4.77, 27.82], [-12.84, 4.13, 6.52], [-10.51, 5.04, 7.8], [-11.18, 2.42, 7.69], [-12.2, 4.05, 8.2], [-0.01, 1.45, 8.55], [-13.74, 3.06, 8.93], [-13.0, 0.57, 8.83], [-10.56, 1.29, 10.23], [-11.51, 3.9, 10.06], [-13.08, 2.1, 11.41], [-13.79, 4.71, 11.39], [-14.64, 1.15, 11.98], [-12.21, 3.75, 11.9], [-11.33, 0.19, 12.46], [-10.64, 2.78, 12.46], [-12.89, 3.6, 13.73], [-13.96, 1.01, 13.73], [-10.64, 4.43, 15.01], [-11.33, 1.84, 15.01], [-12.21, 3.46, 15.5], [0.0, 0.87, 15.5], [-13.77, 2.49, 16.0], [-13.09, 5.08, 16.0], [-10.45, 0.72, 17.28], [-11.52, 3.31, 17.28], [-13.09, 1.55, 18.55], [-13.77, 4.14, 18.55], [0.0, 0.58, 19.05], [-12.21, 3.17, 19.05], [-11.33, 4.79, 19.55], [-10.64, 2.2, 19.55], [-12.89, 3.02, 20.83], [-13.96, 0.43, 20.83], [-10.64, 3.85, 22.1], [-11.33, 1.26, 22.1], [-12.22, 2.89, 22.58], [-14.65, 0.3, 22.62], [-13.78, 1.93, 23.17], [-13.07, 4.52, 23.16], [-10.45, 0.17, 24.6], [-11.44, 2.76, 24.37], [-13.02, 0.79, 25.64], [-13.91, 3.39, 25.54], [-14.62, 5.04, 26.21], [-12.28, 2.53, 26.06], [-11.05, 4.3, 27.3], [-10.16, 1.63, 27.08], [-13.77, 4.86, 27.89], [-5.19, 4.8, 51.08], [-6.66, 1.2, 50.12], [-5.19, 2.91, 49.43], [-6.66, 0.34, 48.05], [-5.19, 3.86, 47.26], [-6.66, 2.22, 46.44], [-5.19, 4.79, 45.12], [-6.66, 1.27, 44.3], [-5.19, 2.94, 43.48], [-6.66, 0.35, 42.14], [-5.19, 3.86, 41.32], [-6.66, 2.2, 40.49], [-5.19, 4.79, 39.16], [-6.66, 1.27, 38.33], [-5.19, 2.94, 37.51], [-6.66, 0.35, 36.17], [-5.19, 3.86, 35.35], [-6.66, 2.2, 34.53], [-5.2, 4.79, 33.18], [-6.66, 1.27, 32.33], [-5.16, 2.95, 31.53], [-6.64, 0.25, 30.12], [-4.88, 3.88, 29.36], [-6.73, 2.45, 28.86], [-8.12, 4.8, 51.08], [-9.59, 1.2, 50.12], [-8.12, 2.91, 49.43], [-9.59, 0.34, 48.05], [-8.12, 3.86, 47.26], [-9.59, 2.22, 46.44], [-8.12, 4.79, 45.12], [-9.59, 1.27, 44.3], [-8.12, 2.94, 43.48], [-9.59, 0.35, 42.14], [-8.12, 3.86, 41.32], [-9.59, 2.2, 40.49], [-8.12, 4.79, 39.16], [-9.59, 1.27, 38.33], [-8.12, 2.94, 37.51], [-9.59, 0.35, 36.17], [-8.12, 3.86, 35.35], [-9.59, 2.2, 34.53], [-8.12, 4.79, 33.18], [-9.62, 1.28, 32.39], [-8.17, 2.95, 31.54], [-9.73, 0.28, 30.33], [-8.44, 3.9, 29.39], [-9.74, 2.12, 28.76], [-11.05, 4.8, 51.08], [-12.52, 1.2, 50.12], [-11.05, 2.91, 49.43], [-12.52, 0.34, 48.05], [-11.05, 3.86, 47.26], [-12.52, 2.22, 46.44], [-11.05, 4.79, 45.12], [-12.52, 1.27, 44.3], [-11.05, 2.94, 43.48], [-12.52, 0.35, 42.14], [-11.05, 3.86, 41.32], [-12.52, 2.2, 40.49], [-11.05, 4.79, 39.16], [-12.52, 1.27, 38.33], [-11.05, 2.94, 37.51], [-12.52, 0.35, 36.17], [-11.05, 3.86, 35.35], [-12.52, 2.2, 34.53], [-11.06, 4.79, 33.23], [-12.53, 1.26, 32.43], [-11.09, 2.94, 31.58], [-12.52, 0.27, 30.35], [-11.16, 3.82, 29.38], [-12.62, 2.13, 28.81], [-13.98, 4.8, 51.08], [-0.8, 1.2, 50.12], [-13.98, 2.91, 49.43], [-0.8, 0.34, 48.05], [-13.98, 3.86, 47.26], [-0.8, 2.22, 46.44], [-13.98, 4.79, 45.12], [-0.8, 1.27, 44.3], [-13.98, 2.94, 43.48], [-0.8, 0.35, 42.14], [-13.98, 3.86, 41.32], [-0.8, 2.2, 40.49], [-13.98, 4.79, 39.16], [-0.8, 1.27, 38.33], [-13.98, 2.94, 37.51], [-0.8, 0.35, 36.17], [-13.98, 3.86, 35.35], [-0.8, 2.2, 34.53], [-13.98, 4.79, 33.24], [-0.79, 1.27, 32.41], [-13.98, 2.94, 31.63], [-0.78, 0.27, 30.32], [-13.96, 3.86, 29.48], [-0.71, 2.13, 28.77], [-2.26, 4.8, 51.08], [-3.73, 1.2, 50.12], [-2.26, 2.91, 49.43], [-3.73, 0.34, 48.05], [-2.26, 3.86, 47.26], [-3.73, 2.22, 46.44], [-2.26, 4.79, 45.12], [-3.73, 1.27, 44.3], [-2.26, 2.94, 43.48], [-3.73, 0.35, 42.14], [-2.26, 3.86, 41.32], [-3.73, 2.2, 40.49], [-2.26, 4.79, 39.16], [-3.73, 1.27, 38.33], [-2.26, 2.94, 37.51], [-3.73, 0.35, 36.17], [-2.26, 3.86, 35.35], [-3.73, 2.2, 34.53], [-2.26, 4.8, 33.23], [-3.71, 1.27, 32.4], [-2.23, 2.94, 31.6], [-3.61, 0.29, 30.34], [-2.14, 3.8, 29.49], [-3.6, 2.14, 28.74]], "relaxed_positions_A": [[-7.96, 4.13, 6.52], [-5.63, 5.04, 7.8], [-6.3, 2.42, 7.69], [-7.31, 4.05, 8.2], [-9.78, 1.45, 8.55], [-8.86, 3.06, 8.93], [-8.12, 0.57, 8.83], [-5.68, 1.29, 10.23], [-6.63, 3.9, 10.06], [-8.2, 2.1, 11.41], [-8.91, 4.71, 11.39], [-9.76, 1.15, 11.98], [-7.32, 3.75, 11.9], [-6.45, 0.19, 12.46], [-5.76, 2.78, 12.46], [-8.01, 3.6, 13.73], [-9.08, 1.01, 13.73], [-5.76, 4.43, 15.01], [-6.45, 1.84, 15.01], [-7.32, 3.46, 15.5], [-9.77, 0.87, 15.5], [-8.89, 2.49, 16.0], [-8.2, 5.08, 16.0], [-5.57, 0.72, 17.28], [-6.64, 3.31, 17.28], [-8.2, 1.55, 18.55], [-8.89, 4.14, 18.55], [-9.77, 0.58, 19.05], [-7.32, 3.17, 19.05], [-6.45, 4.79, 19.55], [-5.76, 2.2, 19.55], [-8.01, 3.02, 20.83], [-9.08, 0.43, 20.83], [-5.76, 3.85, 22.1], [-6.45, 1.26, 22.1], [-7.32, 2.88, 22.6], [-9.77, 0.29, 22.66], [-8.9, 1.93, 23.11], [-8.19, 4.5, 23.12], [-5.59, 0.17, 24.32], [-6.6, 2.72, 24.36], [-8.07, 0.83, 25.51], [-8.91, 3.4, 25.58], [-9.51, 5.05, 26.3], [-7.26, 2.48, 26.13], [-6.4, 4.17, 26.55], [-5.54, 1.56, 26.59], [-8.5, 4.91, 27.89], [-3.07, 4.13, 6.52], [-0.75, 5.04, 7.8], [-1.41, 2.42, 7.69], [-2.43, 4.05, 8.2], [-4.9, 1.45, 8.55], [-3.97, 3.06, 8.93], [-3.23, 0.57, 8.83], [-0.8, 1.29, 10.23], [-1.75, 3.9, 10.06], [-3.31, 2.1, 11.41], [-4.03, 4.71, 11.39], [-4.88, 1.15, 11.98], [-2.44, 3.75, 11.9], [-1.56, 0.19, 12.46], [-0.88, 2.78, 12.46], [-3.13, 3.6, 13.73], [-4.2, 1.01, 13.73], [-0.88, 4.43, 15.01], [-1.56, 1.84, 15.01], [-2.44, 3.46, 15.5], [-4.88, 0.87, 15.5], [-4.01, 2.49, 16.0], [-3.32, 5.08, 16.0], [-0.69, 0.72, 17.28], [-1.76, 3.31, 17.28], [-3.32, 1.55, 18.55], [-4.01, 4.14, 18.55], [-4.88, 0.58, 19.05], [-2.44, 3.17, 19.05], [-1.56, 4.79, 19.55], [-0.88, 2.2, 19.55], [-3.13, 3.02, 20.83], [-4.2, 0.43, 20.83], [-0.88, 3.85, 22.1], [-1.56, 1.26, 22.1], [-2.44, 2.88, 22.6], [-4.89, 0.29, 22.58], [-4.0, 1.91, 23.1], [-3.29, 4.52, 23.07], [-0.7, 0.16, 24.46], [-1.73, 2.73, 24.43], [-3.2, 0.76, 25.52], [-4.11, 3.46, 25.34], [-4.84, 5.07, 26.05], [-2.65, 2.53, 26.08], [-1.57, 4.14, 26.83], [-0.84, 1.54, 27.05], [-4.19, 4.76, 27.81], [-12.84, 4.13, 6.52], [-10.51, 5.04, 7.8], [-11.18, 2.42, 7.69], [-12.2, 4.05, 8.2], [-0.01, 1.45, 8.55], [-13.74, 3.06, 8.93], [-13.0, 0.57, 8.83], [-10.56, 1.29, 10.23], [-11.51, 3.9, 10.06], [-13.08, 2.1, 11.41], [-13.79, 4.71, 11.39], [-14.64, 1.15, 11.98], [-12.21, 3.75, 11.9], [-11.33, 0.19, 12.46], [-10.64, 2.78, 12.46], [-12.89, 3.6, 13.73], [-13.96, 1.01, 13.73], [-10.64, 4.43, 15.01], [-11.33, 1.84, 15.01], [-12.21, 3.46, 15.5], [0.0, 0.87, 15.5], [-13.77, 2.49, 16.0], [-13.09, 5.08, 16.0], [-10.45, 0.72, 17.28], [-11.52, 3.31, 17.28], [-13.09, 1.55, 18.55], [-13.77, 4.14, 18.55], [0.0, 0.58, 19.05], [-12.21, 3.17, 19.05], [-11.33, 4.79, 19.55], [-10.64, 2.2, 19.55], [-12.89, 3.02, 20.83], [-13.96, 0.43, 20.83], [-10.64, 3.85, 22.1], [-11.33, 1.26, 22.1], [-12.21, 2.88, 22.58], [-14.65, 0.29, 22.63], [-13.77, 1.92, 23.12], [-13.09, 4.5, 23.12], [-10.42, 0.2, 24.55], [-11.49, 2.77, 24.33], [-13.07, 0.81, 25.64], [-13.88, 3.36, 25.59], [-14.6, 5.01, 26.22], [-12.22, 2.52, 26.06], [-11.09, 4.34, 27.11], [-10.09, 1.63, 27.14], [-13.79, 4.8, 27.9], [-5.24, 4.81, 51.16], [-6.71, 1.22, 50.21], [-5.24, 2.92, 49.51], [-6.71, 0.35, 48.13], [-5.24, 3.87, 47.34], [-6.71, 2.23, 46.52], [-5.25, 4.8, 45.2], [-6.71, 1.28, 44.38], [-5.25, 2.95, 43.56], [-6.71, 0.36, 42.22], [-5.25, 3.87, 41.4], [-6.71, 2.21, 40.58], [-5.25, 4.8, 39.24], [-6.71, 1.28, 38.42], [-5.25, 2.95, 37.59], [-6.71, 0.36, 36.26], [-5.25, 3.87, 35.43], [-6.71, 2.21, 34.61], [-5.26, 4.81, 33.24], [-6.7, 1.29, 32.39], [-5.23, 2.95, 31.58], [-6.72, 0.27, 30.15], [-4.91, 3.87, 29.39], [-6.77, 2.48, 28.87], [-8.17, 4.81, 51.16], [-9.64, 1.22, 50.21], [-8.17, 2.92, 49.51], [-9.64, 0.35, 48.13], [-8.17, 3.87, 47.34], [-9.64, 2.23, 46.52], [-8.18, 4.8, 45.2], [-9.64, 1.28, 44.38], [-8.18, 2.95, 43.56], [-9.64, 0.36, 42.22], [-8.18, 3.87, 41.4], [-9.64, 2.21, 40.58], [-8.18, 4.8, 39.24], [-9.64, 1.28, 38.42], [-8.18, 2.95, 37.59], [-9.64, 0.36, 36.26], [-8.18, 3.87, 35.43], [-9.64, 2.21, 34.61], [-8.18, 4.81, 33.26], [-9.68, 1.29, 32.46], [-8.23, 2.96, 31.61], [-9.76, 0.31, 30.37], [-8.49, 3.88, 29.49], [-9.79, 2.16, 28.82], [-11.1, 4.81, 51.16], [-12.57, 1.22, 50.21], [-11.1, 2.92, 49.51], [-12.57, 0.35, 48.13], [-11.1, 3.87, 47.34], [-12.57, 2.23, 46.52], [-11.11, 4.8, 45.2], [-12.57, 1.28, 44.38], [-11.11, 2.95, 43.56], [-12.57, 0.36, 42.22], [-11.11, 3.87, 41.4], [-12.57, 2.21, 40.58], [-11.11, 4.8, 39.24], [-12.57, 1.28, 38.42], [-11.11, 2.95, 37.59], [-12.57, 0.36, 36.26], [-11.11, 3.87, 35.43], [-12.57, 2.21, 34.61], [-11.11, 4.81, 33.3], [-12.59, 1.27, 32.49], [-11.15, 2.94, 31.67], [-12.59, 0.3, 30.4], [-11.24, 3.82, 29.52], [-12.64, 2.14, 28.8], [-14.03, 4.81, 51.16], [-0.85, 1.22, 50.21], [-14.03, 2.92, 49.51], [-0.85, 0.35, 48.13], [-14.03, 3.87, 47.34], [-0.85, 2.23, 46.52], [-14.04, 4.8, 45.2], [-0.85, 1.28, 44.38], [-14.04, 2.95, 43.56], [-0.85, 0.36, 42.22], [-14.04, 3.87, 41.4], [-0.85, 2.21, 40.58], [-14.04, 4.8, 39.24], [-0.85, 1.28, 38.42], [-14.04, 2.95, 37.59], [-0.85, 0.36, 36.26], [-14.04, 3.87, 35.43], [-0.85, 2.21, 34.61], [-14.04, 4.8, 33.31], [-0.84, 1.28, 32.46], [-14.03, 2.93, 31.68], [-0.82, 0.27, 30.36], [-14.04, 3.85, 29.54], [-0.74, 2.14, 28.8], [-2.31, 4.81, 51.16], [-3.78, 1.22, 50.21], [-2.31, 2.92, 49.51], [-3.78, 0.35, 48.13], [-2.32, 3.87, 47.34], [-3.78, 2.23, 46.52], [-2.32, 4.8, 45.2], [-3.78, 1.28, 44.38], [-2.32, 2.95, 43.56], [-3.78, 0.36, 42.22], [-2.32, 3.87, 41.4], [-3.78, 2.21, 40.58], [-2.32, 4.8, 39.24], [-3.78, 1.28, 38.42], [-2.32, 2.95, 37.59], [-3.78, 0.36, 36.26], [-2.32, 3.87, 35.43], [-3.78, 2.21, 34.61], [-2.31, 4.82, 33.3], [-3.76, 1.28, 32.45], [-2.28, 2.94, 31.67], [-3.69, 0.28, 30.38], [-2.17, 3.8, 29.53], [-3.64, 2.15, 28.8]], "largest_force_eV_per_A": 0.071}, "notes_on_the_results": {"known_limit": "An outer plane is only partly filled on TeO₃(01-12) (which keeps O of a plane of O₂). Such a face's bare levels may be far from a real surface's, and so may the line-up where the crystals hardly bond. The comparison with measurements didn't count these among its partly filled polar planes. The crystals have begun to react or mix, which the values include, where atoms have lost at least half of their shortest bonds to their own crystal and are bonded to the other: 1 O of TeO₃ (from Te to As). Our DFT code often warns that a k-mesh, which is shifted off Γ, lacks the crystal's symmetry. For 107 bulk crystals with that warning, the HSE06 gaps were within 0.1 eV of VASP's. Its effect on the slabs is untested.", "warnings": ["Alone, the slab of TeO₃ has states deep in its gap, as a face that isn't fully reconstructed does. Its bare levels, the dipole and the work may therefore be far from a real surface's.", "The joined cell has next to no gap in r²SCAN, so the offsets depend on how the states there are filled."]}, "run_times": ["structure search with the learned potential PET-MAD and D3 (264 atoms): 558 s on 16 vCPUs (Intel Xeon).", "r²SCAN+rVV10 potentials and edges of a bulk crystal in our DFT code, 2 runs (6 to 8 atoms): 7 to 11 s each on 16 vCPUs (AMD EPYC, Intel Xeon).", "HSE06 band edges of a bulk crystal in our DFT code, 2 runs (6 to 8 atoms): 8 to 11 s each on 16 vCPUs (AMD EPYC).", "r²SCAN+rVV10 relaxation of a slab in our DFT code, 4 runs (120 to 264 atoms): 314 to 3,721 s each on 16 vCPUs (AMD EPYC, Intel Xeon).", "r²SCAN+rVV10 single point of a slab in our DFT code, 3 runs (120 to 264 atoms): 80 to 554 s each on 16 vCPUs (AMD EPYC)."]}